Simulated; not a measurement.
{"series": "Adsorption of the dimethylaminosilanes on β-Si₃N₄(0001) with 6.0 NH₂ and 6.0 NH per nm²", "what_changes": "the number of amino groups", "about": "These values are gathered from the members' own records, and the series may have further members that aren't given here. A pair of members is compared in the methods that have both. The methods disagree on it if two put it in opposite orders, each by more than any stated margin, and it's otherwise too close to tell if one is within that margin. Signs are counted likewise. A percentage is null where the mean size is within the margin. Agreement between methods doesn't show that they're right.", "quantities": [{"quantity": "adsorption energy, in eV", "methods_and_checks": ["Plane-wave PAW DFT, with one adsorbate in a periodic slab's cell. A learned potential proposed the poses, r²SCAN+rVV10 relaxed the best, and the other functionals took its lowest structure, which they relaxed again on metals and left as it was elsewhere, so another form may be lower in them. Each value is for the lowest structure found in which the adsorbate stays whole, counted from the clean slab and the free adsorbate, and is negative for binding. A member that reacted in every start, or in effect in its lowest structure, is missing. Reactions weren't searched for and no barrier was calculated, so a member with no remark on a lower product may be only metastable too. Members can also differ in their cell, as each one's coverage shows, and unlike surfaces in their slab's thickness and in how fully they're ended."], "members": [{"member": "SiH4", "note": "0.7 per nm²; no bond to the surface; its class is unchecked against measurements", "r²SCAN+rVV10": -0.23, "rev-vdW-DF2": -0.18, "RPBE-D3": -0.23, "HSE06-D3": -0.29, "ωB97M-V": -0.27}, {"member": "SiH3(NMe2)", "note": "0.7 per nm²; hydrogen-bonded; its class is unchecked against measurements", "r²SCAN+rVV10": -0.4, "rev-vdW-DF2": -0.37, "RPBE-D3": -0.42, "HSE06-D3": -0.45, "ωB97M-V": -0.42}, {"member": "SiH2(NMe2)2", "note": "0.7 per nm²; no bond to the surface; its class is unchecked against measurements", "r²SCAN+rVV10": -0.55, "rev-vdW-DF2": -0.46, "RPBE-D3": -0.58, "HSE06-D3": -0.59, "ωB97M-V": -0.6}, {"member": "SiH(NMe2)3", "note": "0.7 per nm²; hydrogen-bonded; its class is unchecked against measurements", "r²SCAN+rVV10": -0.71, "rev-vdW-DF2": -0.58, "RPBE-D3": -0.71, "HSE06-D3": -0.71, "ωB97M-V": -0.75}], "agreement": {"margin": 0.05, "all methods": {"on_each_member's_sign": {"agree": 4, "disagree": 0}, "on_each_pair's_order": {"agree": 6, "disagree": 0}}, "rev-vdW-DF2 against r²SCAN+rVV10": {"on_each_member's_sign": {"agree": 4, "disagree": 0}, "on_each_pair's_order": {"agree": 6, "disagree": 0}, "mean_difference": 0.075, "mean_absolute_difference_as_percent_of_the_mean_size": 15.9, "mean_absolute_difference_in_changes_between_members_as_percent_of_their_mean_size": 21.4}, "RPBE-D3 against r²SCAN+rVV10": {"on_each_member's_sign": {"agree": 4, "disagree": 0}, "on_each_pair's_order": {"agree": 6, "disagree": 0}, "mean_difference": -0.0125, "mean_absolute_difference_as_percent_of_the_mean_size": 2.6, "mean_absolute_difference_in_changes_between_members_as_percent_of_their_mean_size": 6.9}, "HSE06-D3 against r²SCAN+rVV10": {"on_each_member's_sign": {"agree": 4, "disagree": 0}, "on_each_pair's_order": {"agree": 6, "disagree": 0}, "mean_difference": -0.0375, "mean_absolute_difference_as_percent_of_the_mean_size": 7.9, "mean_absolute_difference_in_changes_between_members_as_percent_of_their_mean_size": 11.9}, "ωB97M-V against r²SCAN+rVV10": {"on_each_member's_sign": {"agree": 4, "disagree": 0}, "on_each_pair's_order": {"agree": 6, "disagree": 0}, "mean_difference": -0.0375, "mean_absolute_difference_as_percent_of_the_mean_size": 7.9, "mean_absolute_difference_in_changes_between_members_as_percent_of_their_mean_size": 5.7}}}]}